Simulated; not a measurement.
{"formula": "MnFeNi6", "space_group": "P4/mmm", "property": "orbital make-up of the electronic states", "method": {"name": "r²SCAN, with Löwdin's projections of the states", "program": "our DFT code", "known_error": "In our tests on 61 crystals, our DFT code and VASP agreed within 0.05 eV on a centre and 1 point on a share nine times in ten, but another choice of orbitals often changes a share by 10 to 60% of itself, and typically moves a centre by 0.1 eV, or by 0.3 for an early metal's d and 0.7 for a metal's p."}, "notes": ["Our DFT code projects the states on free atoms' orbitals, made orthogonal by Löwdin's method, and our own script averages over energy, so counts and shares are approximate.", "A shell's centre is the mean energy of the middle 80% of its filled states, over all its element's atoms, and its marks are the means around their 10% and 90% points. Its count includes its share of the bonds, so a formally empty shell has one too.", "Energies are from the Fermi level, and states are counted down to −12 eV. A shell may have gaps between its marks, so its centre is a mean and needn't be a level. Weight in a distant band can pull a mark far out, and the centre too.", "Densities of states are of both spins, and are converged to about 5%, except beside narrow peaks and in dips. Those at the Fermi level are averaged over about 0.1 eV, so beside a steep edge they take in its tail.", "The rest of the states lies in shells that aren't named, such as most elements' outer s, or in no orbital, as between the atoms. Most metals' empty p shells aren't projected on, so their neighbours' counts and shares take in part of that weight.", "The remaining notes are on the crystal's structure and ground state.", "r²SCAN can give a metal moments that are too large, or that the real one lacks, and can choose the wrong order."], "values": {"filled_shells": {"Mn 3d": {"electrons_per_atom": 5.7, "centre_eV": -2.65, "lower_mark_eV": -4.7, "upper_mark_eV": -0.9}, "Fe 3d": {"electrons_per_atom": 6.6, "centre_eV": -3.68, "lower_mark_eV": -5.4, "upper_mark_eV": -1.3}, "Ni 3d": {"electrons_per_atom": 8.8, "centre_eV": -2.34, "lower_mark_eV": -4.3, "upper_mark_eV": -0.9}}, "states_at_the_fermi_level_per_eV_per_atom": 0.43, "mean_states_per_eV_per_atom_in_ranges_from_the_fermi_level": {"−1.5 to 0 eV": 1.53, "−0.3 to 0 eV": 0.41, "0 to 0.3 eV": 0.54, "0 to 1.5 eV": 0.71}, "shares_at_the_fermi_level_percent": {"Ni 3d": 73, "Fe 3d": 4, "Mn 3d": 4, "the rest": 20}, "states_at_the_fermi_level_per_eV_per_atom_of_its_element": {"Mn 3d": 0.13, "Fe 3d": 0.13, "Ni 3d": 0.41}}, "structure": {"cell": {"a": 3.532, "c": 7.055}, "sites": [["Mn", "1a", 0, 0, 0], ["Fe", "1b", 0, 0, 0.5], ["Ni", "1c", 0.5, 0.5, 0], ["Ni", "1d", 0.5, 0.5, 0.5], ["Ni", "4i", 0, 0.5, 0.2549]], "relaxed_in": "r²SCAN", "starting_structure": "a guess, made by putting other elements into another crystal's structure, and relaxing or resizing it with learned potentials"}, "ground_state": {"method": "r²SCAN", "program": "our DFT code", "energy_above_hull_meV_per_atom": 0, "magnetic_order": "ferromagnetic"}, "notes_on_the_results": {"notes": ["Within 1.5 eV of the Fermi level the density of states, per eV and atom and averaged over about 0.1 eV, is highest (2.86) at −1.40 eV. Within 1.5 eV of the Fermi level it is lowest (0.40) at −0.20 eV."]}, "run_times": {"this_property": ["Our DFT code, r²SCAN single point with density of states (8 atoms, 500 k-points, 3,610-point k-mesh for the density of states, spin-polarised): 33 s on 16 vCPUs (AMD EPYC)."]}}